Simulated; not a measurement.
{"material": "P-43m Cu₃TaSe₄(100) on P4/nmm SnO(001)", "family": "junctions of semiconductors and insulators", "design": {"substrate": "SnO", "film": "Cu3TaSe4", "fit": 1}, "method": "One abrupt interface between two stoichiometric slabs in vacuum, at 0 K, with the film strained to the substrate. Indices are on the axes of each space group's standard setting. Each crystal was relaxed beforehand in r²SCAN+rVV10 in VASP. The learned potential PET-MAD ranked its faces and endings, and with D3 chose the arrangement, and but for magnetic metals and some other magnets set the film's thinning and inner displacements and each slab's far face, which DFT holds as they are. r²SCAN+rVV10 in our DFT code (PAW, 480 eV, dipole correction) relaxed up to 6 Å on each side of the interface, and the same atoms of each slab alone, for up to three pairs of endings. The values are those of the pair with the highest work of separation less the cost of its two cuts, which is the potential's less what the bare slabs gain in DFT. That pair's bare film is then compared, by its shape, with a table, made once beforehand, of the substrates that this library's calculations relaxed for the same cut of its face. Here the most like of them lies clearly above the lowest in a cell that tiles this one, of those with no more paired anions. So the film is also started from that lowest slab, strained to fit, and relaxed and run in the same way as the search's. It ends 0.22 J/m² lower, so the work of separation, the film's bare levels and the dipole are that film's. The field that carries the film's band edges to the interface in the joined cell is still fitted with the search's own film. Band edges are those of the unstrained bulk crystals in HSE06, plus any spin–orbit shift, lined up by the atoms' potentials in each slab's middle, and followed to the interface along any field there. The spin–orbit shifts of SnO are HSE06's own, on that build. They're how far the whole zone's edges move, against the mean potential, when the coupling is turned on. The spin–orbit shifts of Cu₃TaSe₄ are from r²SCAN in VASP.", "check_against_measurements": {"summary": "The valence offsets were compared with published measurements on 103 pairs, whatever face was measured, and the conduction offsets on 40, many of them derived from measured gaps. They were 0.91 and 0.93 eV off (root mean square). Half of the valence offsets were within 0.38 eV, but 19 missed by over 1 eV, and the worst by 3.9 eV. Sorted afterwards, those with a face that is said to be made neutral by a partly filled plane, or with a warning of a field, did no better than predicting no change, and those with a gap of over 6 eV were about 1.2 eV off. The work and the dipole are unchecked. About a fifth of the library was added after this comparison: most of its magnets, ordered alloys and semimetals, every crystal of over 24 atoms, and those with Pr, Nd or a noble gas.", "properties": {"valence offset": {"bar": "missed, with a mean error in a change of 0.92 eV, against a bar of 0.35 and 1.76 for predicting no change", "least_change_taken_as_resolved": "0.95 eV"}, "conduction offset": {"bar": "missed, with a mean error in a change of 0.70 eV, against a bar of 0.35 and 1.42 for predicting no change", "least_change_taken_as_resolved": "0.95 eV"}}}, "warnings": ["Nothing tests how far the two crystals would react in time, or whether this interface could be grown. Other faces, endings or oxygen contents can give very different values."], "caution": "Some of these results are doubtful; see the notes after them.", "substrate": {"formula": "SnO", "space_group": "P4/nmm", "lattice_lengths_A": [3.797, 3.797, 4.771], "face": "(001)", "cells_in_the_ending": 1, "outer_planes_before_relaxing": "Sn, O₂ at 1.2 Å, Sn at 2.3 Å", "on_the_relaxed_bare_face": "each element's outermost atom lies at a depth of 0.0 Å for Sn and 1.2 Å for O", "hse06_gap_eV": 0.24, "r2scan_rvv10_gap_without_spin_orbit_coupling_eV": -0.01, "spin_orbit_coupling_included": true, "bare_ionisation_energy_eV": 4.37, "bare_electron_affinity_eV": 4.13}, "film": {"formula": "Cu3TaSe4", "space_group": "P-43m", "lattice_lengths_A": [5.619, 5.619, 5.619], "face": "(100)", "cells_in_the_ending": 2, "outer_planes_before_relaxing": "Cu, Se₄ at 1.4 Å, Cu₄Ta₂ at 2.8 Å", "on_the_relaxed_bare_face": "each element's outermost atom lies at a depth of 0.0 Å for Se, 1.4 Å for Cu and 1.5 Å for Ta", "note": "The lattice lengths are the unstrained crystal's, and the bare levels the strained film's.", "hse06_gap_eV": 2.39, "r2scan_rvv10_gap_without_spin_orbit_coupling_eV": 1.74, "spin_orbit_coupling_included": true, "bare_ionisation_energy_eV": 6.28, "bare_electron_affinity_eV": 3.88}, "fit": "2 cells of Cu₃TaSe₄(100) on 4 of SnO(001), with [011] along [100], in 57.7 Å² and 144 atoms; the film is strained by −4.4% and −4.4% in the plane and +2.6% along its normal", "values": {"valence_offset_eV": null, "conduction_offset_eV": null, "work_of_separation_J_per_m2": 0.5, "shortest_distance_across_A": 2.58, "interface_dipole_eV": null, "alignment": null}, "standard_errors": {}, "definitions": {"valence_offset_eV": "The film's valence edge less the substrate's.", "conduction_offset_eV": "The film's conduction edge less the substrate's.", "work_of_separation_J_per_m2": "The energy to part the interface into two relaxed slabs, with the film still strained.", "shortest_distance_across_A": "The shortest distance between an atom of the substrate and one of the film.", "interface_dipole_eV": "How far joining raises the film's levels against the substrate's, from where a common vacuum level puts them."}, "search": ["the learned potential PET-MAD, with D3's dispersion, relaxed 32 placings, and has a work of separation of 0.76 J/m² for this one, against its own bare slabs", "SnO ends, before relaxing and in one cell of its face, in Sn, O₂ at 1.2 Å, Sn at 2.3 Å", "Cu₃TaSe₄(100) is made neutral by a partly filled outer plane, and ends, before relaxing and in 2 cells of its face, in Cu, Se₄ at 1.4 Å, Cu₄Ta₂ at 2.8 Å"], "other_endings": [], "bonding": "shortest distance across 2.58 Å (Cu–Sn, the film's atom first); contacts within 1.17 times their covalent radii and 0.7 Å of both atoms' shortest: Cu–Sn 3.5 per nm² at 2.58 Å", "structure": {"cell_A": [[7.594, 0.0, 0.0], [0.0, 7.594, 0.0], [0.0, 0.0, 60.48]], "symbols": "Sn O O Sn Sn O O Sn Sn O O Sn Sn O O Sn Sn O O Sn Sn O O Sn Sn O O Sn Sn O O Sn Sn O O Sn Sn O O Sn Sn O O Sn Sn O O Sn Sn O O Sn Sn O O Sn Sn O O Sn Sn O O Sn Sn O O Sn Sn O O Sn Sn O O Sn Sn O O Sn Cu Se Se Se Se Cu Cu Ta Cu Cu Ta Se Se Se Se Cu Cu Se Se Se Se Cu Cu Ta Cu Cu Ta Se Se Se Se Cu Cu Se Se Se Se Cu Cu Ta Cu Cu Ta Se Se Se Se Cu Cu Se Se Se Se Cu Cu Ta Cu Cu Ta Se Se Se Se Cu", "substrate_atoms": 80, "positions_from_the_learned_potential_A": [[7.59, 1.9, 7.23], [7.59, 0.0, 8.39], [1.89, 1.9, 8.39], [1.89, 0.0, 9.54], [0.0, 1.9, 12.14], [0.0, 0.0, 13.29], [1.9, 1.9, 13.29], [1.9, 0.0, 14.44], [0.0, 1.9, 16.91], [0.0, 0.0, 18.06], [1.9, 1.9, 18.06], [1.9, 0.0, 19.21], [0.0, 1.9, 21.68], [0.0, 0.0, 22.83], [1.9, 1.9, 22.83], [1.9, 0.0, 23.98], [7.54, 1.89, 26.61], [0.02, 0.02, 27.83], [1.9, 1.9, 27.55], [1.9, 0.11, 28.88], [7.59, 5.7, 7.23], [7.59, 3.8, 8.39], [1.89, 5.7, 8.39], [1.89, 3.8, 9.54], [0.0, 5.7, 12.14], [0.0, 3.8, 13.29], [1.9, 5.7, 13.29], [1.9, 3.8, 14.44], [0.0, 5.7, 16.91], [0.0, 3.8, 18.06], [1.9, 5.7, 18.06], [1.9, 3.8, 19.21], [0.0, 5.7, 21.68], [0.0, 3.8, 22.83], [1.9, 5.7, 22.83], [1.9, 3.8, 23.98], [7.59, 5.69, 26.74], [0.02, 3.77, 27.83], [1.9, 5.69, 28.01], [1.9, 3.68, 28.88], [3.79, 1.9, 7.23], [3.79, 0.0, 8.39], [5.69, 1.9, 8.39], [5.69, 0.0, 9.54], [3.8, 1.9, 12.14], [3.8, 0.0, 13.29], [5.7, 1.9, 13.29], [5.7, 0.0, 14.44], [3.8, 1.9, 16.91], [3.8, 0.0, 18.06], [5.7, 1.9, 18.06], [5.7, 0.0, 19.21], [3.8, 1.9, 21.68], [3.8, 0.0, 22.83], [5.7, 1.9, 22.83], [5.7, 0.0, 23.98], [3.86, 1.9, 26.61], [3.78, 0.02, 27.83], [5.7, 1.9, 27.84], [5.7, 0.02, 29.05], [3.79, 5.7, 7.23], [3.79, 3.8, 8.39], [5.69, 5.7, 8.39], [5.69, 3.8, 9.54], [3.8, 5.7, 12.14], [3.8, 3.8, 13.29], [5.7, 5.7, 13.29], [5.7, 3.8, 14.44], [3.8, 5.7, 16.91], [3.8, 3.8, 18.06], [5.7, 5.7, 18.06], [5.7, 3.8, 19.21], [3.8, 5.7, 21.68], [3.8, 3.8, 22.83], [5.7, 5.7, 22.83], [5.7, 3.8, 23.98], [3.81, 5.69, 26.74], [3.78, 3.77, 27.83], [5.7, 5.69, 27.86], [5.7, 3.77, 29.05], [5.67, 5.69, 53.25], [5.71, 3.69, 52.13], [5.7, 0.09, 52.13], [1.91, 7.55, 52.2], [1.91, 3.83, 52.2], [3.76, 3.83, 50.69], [0.06, 3.84, 50.69], [5.71, 5.69, 50.62], [0.06, 7.54, 50.69], [3.76, 7.54, 50.69], [1.91, 1.89, 50.76], [0.08, 5.69, 49.18], [3.73, 5.69, 49.19], [3.86, 1.89, 49.26], [7.55, 1.89, 49.26], [5.7, 5.69, 47.82], [1.9, 1.89, 47.82], [5.71, 3.73, 46.41], [5.7, 0.05, 46.41], [1.91, 7.53, 46.41], [1.9, 3.85, 46.41], [3.8, 3.79, 44.95], [0.01, 3.79, 44.93], [5.7, 5.69, 44.94], [0.0, 7.59, 44.95], [3.81, 7.59, 44.93], [1.91, 1.89, 44.94], [0.06, 5.7, 43.47], [3.75, 5.69, 43.47], [3.86, 1.9, 43.47], [7.54, 1.89, 43.47], [5.7, 5.69, 42.06], [1.9, 1.89, 42.06], [5.71, 3.73, 40.64], [5.7, 0.05, 40.64], [1.91, 7.53, 40.64], [1.9, 3.85, 40.64], [3.8, 3.79, 39.18], [0.01, 3.79, 39.17], [5.7, 5.69, 39.17], [0.0, 7.59, 39.18], [3.81, 7.59, 39.17], [1.91, 1.89, 39.17], [0.06, 5.7, 37.7], [3.75, 5.69, 37.7], [3.86, 1.9, 37.7], [7.54, 1.89, 37.7], [5.7, 5.69, 36.28], [1.91, 1.9, 36.32], [5.7, 3.75, 34.85], [5.71, 0.04, 34.85], [1.91, 7.51, 34.94], [1.9, 3.87, 34.94], [3.75, 3.87, 33.43], [0.05, 3.85, 33.43], [5.71, 5.69, 33.35], [0.07, 7.52, 33.43], [3.76, 7.53, 33.43], [1.91, 1.9, 33.5], [0.04, 5.69, 31.89], [3.78, 5.7, 31.89], [3.89, 1.9, 32.05], [7.52, 1.89, 32.05], [1.91, 1.9, 30.74]], "relaxed_positions_A": [[7.59, 1.9, 7.23], [7.59, 0.0, 8.39], [1.89, 1.9, 8.39], [1.89, 0.0, 9.54], [0.0, 1.9, 12.14], [0.0, 0.0, 13.29], [1.9, 1.9, 13.29], [1.9, 0.0, 14.44], [0.0, 1.9, 16.91], [0.0, 0.0, 18.06], [1.9, 1.9, 18.06], [1.9, 0.0, 19.21], [0.0, 1.9, 21.68], [0.0, 0.0, 22.83], [1.9, 1.9, 22.83], [1.9, 0.0, 23.98], [7.54, 1.9, 26.52], [0.02, 0.02, 27.74], [1.9, 1.9, 27.48], [1.9, 0.11, 28.82], [7.59, 5.7, 7.23], [7.59, 3.8, 8.39], [1.89, 5.7, 8.39], [1.89, 3.8, 9.54], [0.0, 5.7, 12.14], [0.0, 3.8, 13.29], [1.9, 5.7, 13.29], [1.9, 3.8, 14.44], [0.0, 5.7, 16.91], [0.0, 3.8, 18.06], [1.9, 5.7, 18.06], [1.9, 3.8, 19.21], [0.0, 5.7, 21.68], [0.0, 3.8, 22.83], [1.9, 5.7, 22.83], [1.9, 3.8, 23.98], [7.6, 5.69, 26.64], [0.02, 3.78, 27.74], [1.9, 5.69, 27.94], [1.9, 3.69, 28.82], [3.79, 1.9, 7.23], [3.79, 0.0, 8.39], [5.69, 1.9, 8.39], [5.69, 0.0, 9.54], [3.8, 1.9, 12.14], [3.8, 0.0, 13.29], [5.7, 1.9, 13.29], [5.7, 0.0, 14.44], [3.8, 1.9, 16.91], [3.8, 0.0, 18.06], [5.7, 1.9, 18.06], [5.7, 0.0, 19.21], [3.8, 1.9, 21.68], [3.8, 0.0, 22.83], [5.7, 1.9, 22.83], [5.7, 0.0, 23.98], [3.85, 1.9, 26.52], [3.78, 0.01, 27.74], [5.7, 1.9, 27.76], [5.7, 0.01, 28.95], [3.79, 5.7, 7.23], [3.79, 3.8, 8.39], [5.69, 5.7, 8.39], [5.69, 3.8, 9.54], [3.8, 5.7, 12.14], [3.8, 3.8, 13.29], [5.7, 5.7, 13.29], [5.7, 3.8, 14.44], [3.8, 5.7, 16.91], [3.8, 3.8, 18.06], [5.7, 5.7, 18.06], [5.7, 3.8, 19.21], [3.8, 5.7, 21.68], [3.8, 3.8, 22.83], [5.7, 5.7, 22.83], [5.7, 3.8, 23.98], [3.8, 5.69, 26.64], [3.78, 3.78, 27.74], [5.7, 5.69, 27.75], [5.7, 3.78, 28.95], [5.67, 5.69, 53.21], [5.71, 3.69, 52.09], [5.7, 0.09, 52.08], [1.91, 7.55, 52.16], [1.91, 3.83, 52.16], [3.76, 3.83, 50.65], [0.06, 3.84, 50.65], [5.71, 5.69, 50.58], [0.06, 7.54, 50.65], [3.76, 7.54, 50.65], [1.91, 1.89, 50.72], [0.08, 5.69, 49.14], [3.73, 5.69, 49.15], [3.86, 1.89, 49.22], [7.55, 1.89, 49.22], [5.7, 5.69, 47.78], [1.9, 1.89, 47.78], [5.71, 3.74, 46.37], [5.7, 0.05, 46.37], [1.91, 7.53, 46.37], [1.9, 3.85, 46.37], [3.8, 3.8, 44.9], [0.01, 3.79, 44.89], [5.7, 5.69, 44.9], [0.0, 7.59, 44.9], [3.81, 7.59, 44.89], [1.91, 1.89, 44.9], [0.06, 5.7, 43.43], [3.75, 5.69, 43.43], [3.86, 1.9, 43.43], [7.54, 1.89, 43.43], [5.7, 5.69, 42.02], [1.9, 1.89, 42.02], [5.71, 3.74, 40.6], [5.7, 0.05, 40.6], [1.91, 7.53, 40.6], [1.9, 3.85, 40.6], [3.8, 3.8, 39.14], [0.01, 3.79, 39.13], [5.7, 5.69, 39.13], [0.0, 7.59, 39.14], [3.81, 7.59, 39.13], [1.91, 1.89, 39.13], [0.06, 5.7, 37.66], [3.75, 5.69, 37.66], [3.86, 1.9, 37.66], [7.54, 1.89, 37.66], [5.7, 5.69, 36.23], [1.91, 1.9, 36.28], [5.7, 3.74, 34.81], [5.7, 0.05, 34.81], [1.91, 7.51, 34.9], [1.9, 3.88, 34.9], [3.76, 3.86, 33.38], [0.05, 3.85, 33.38], [5.7, 5.69, 33.31], [0.06, 7.53, 33.38], [3.76, 7.54, 33.38], [1.91, 1.9, 33.47], [0.04, 5.69, 31.84], [3.77, 5.69, 31.84], [3.87, 1.9, 31.98], [7.54, 1.89, 31.98], [1.9, 1.9, 30.69]], "largest_force_eV_per_A": 0.02}, "notes_on_the_results": {"warnings": ["r²SCAN all but closes SnO's gap, so its edges are less sure.", "In the slab of Cu₃TaSe₄, the elements' potentials have shifted from the bulk's by amounts that differ by 0.40 eV, and their mean places its edges.", "Cu₃TaSe₄'s bare levels, and so the dipole, are those of its partly filled plane, and may be far from a real surface's. So may the line-up, where the crystals hardly bond.", "Alone, the slab of Cu₃TaSe₄ has rearranged, moving an atom of Cu by 3.9 Å. Its bare levels are that slab's, and the work is measured against it.", "The joined cell is the search's own, and wasn't started again from the lower bare film, so it may not be the lowest. A lower one would have a higher work, and could have another line-up and dipole.", "The comparison with measurements had each search's own bare slabs and joined cell, so it doesn't test a work that is found this way.", "The comparison with measurements had no search of the whole zone, and took every spin–orbit shift from r²SCAN, so it doesn't test how the edges of SnO are found here."], "why_null": "Values of valence_offset_eV, conduction_offset_eV, interface_dipole_eV and alignment that aren't known to be sound are left out."}, "run_times": ["structure search with the learned potential PET-MAD and D3 (144 atoms): 388 s on 16 vCPUs (AMD EPYC).", "r²SCAN+rVV10 potentials and edges of a bulk crystal in our DFT code, 2 runs (4 to 8 atoms): 5 to 7 s each on 16 vCPUs (AMD EPYC, Intel Xeon).", "HSE06 band edges of a bulk crystal in our DFT code, 2 runs (4 to 8 atoms): 8 to 12 s each on 16 vCPUs (AMD EPYC).", "r²SCAN+rVV10 relaxation of a slab in our DFT code, 3 runs (64 to 144 atoms): 43 to 868 s each on 16 vCPUs (AMD EPYC, Intel Xeon).", "r²SCAN+rVV10 single point of a slab in our DFT code, 3 runs (64 to 144 atoms): 62 to 700 s each on 16 vCPUs (AMD EPYC, Intel Xeon).", "r²SCAN+rVV10 relaxation of the film that starts from the table's slab in our DFT code (64 atoms): 208 s on 16 vCPUs (Intel Xeon).", "r²SCAN+rVV10 single point of the film that starts from the table's slab in our DFT code (64 atoms): 167 s on 16 vCPUs (Intel Xeon).", "HSE06 band edges of SnO, at listed points and over the zone, in our DFT code (4 atoms): 9 s on 16 vCPUs (AMD EPYC).", "HSE06 band edges of SnO over the zone, without and with spin–orbit coupling, each started from r²SCAN, in our DFT code (4 atoms): 87 s on 16 vCPUs (Intel Xeon).", "HSE06 band edges of Cu₃TaSe₄, at listed points and over the zone, in our DFT code (8 atoms): 18 s on 16 vCPUs (AMD EPYC)."]}